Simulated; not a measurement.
{"material": "Ama2 Sr₂SnS₄(100) on P2₁/c As₂Se₃(010)", "family": "junctions of semiconductors and insulators", "design": {"substrate": "As2Se3", "film": "Sr2SnS4", "fit": 1}, "method": "One abrupt interface between two stoichiometric slabs in vacuum, at 0 K, with the film strained to the substrate. Indices are on the axes of each space group's standard setting. Each crystal was relaxed beforehand in r²SCAN+rVV10 in VASP. The learned potential PET-MAD ranked its faces and endings, and with D3 chose the arrangement, and but for magnetic metals and some other magnets set the film's thinning and inner displacements and each slab's far face, which DFT holds as they are. r²SCAN+rVV10 in our DFT code (PAW, 480 eV, dipole correction) relaxed up to 6 Å on each side of the interface, and the same atoms of each slab alone, for up to three pairs of endings. The values are those of the pair with the highest work of separation less the cost of its two cuts, which is the potential's less what the bare slabs gain in DFT. Band edges are those of the unstrained bulk crystals in HSE06, plus any spin–orbit shift from r²SCAN in VASP, lined up by the atoms' potentials in each slab's middle, and followed to the interface along any field there.", "check_against_measurements": {"summary": "The valence offsets were compared with published measurements on 103 pairs, whatever face was measured, and the conduction offsets on 40, many of them derived from measured gaps. They were 0.91 and 0.93 eV off (root mean square). Half of the valence offsets were within 0.38 eV, but 19 missed by over 1 eV, and the worst by 3.9 eV. Sorted afterwards, those with a face that is said to be made neutral by a partly filled plane, or with a warning of a field, did no better than predicting no change, and those with a gap of over 6 eV were about 1.2 eV off. The work and the dipole are unchecked. About a fifth of the library was added after this comparison: most of its magnets, ordered alloys and semimetals, every crystal of over 24 atoms, and those with Pr, Nd or a noble gas.", "properties": {"valence offset": {"bar": "missed, with a mean error in a change of 0.92 eV, against a bar of 0.35 and 1.76 for predicting no change", "least_change_taken_as_resolved": "0.95 eV"}, "conduction offset": {"bar": "missed, with a mean error in a change of 0.70 eV, against a bar of 0.35 and 1.42 for predicting no change", "least_change_taken_as_resolved": "0.95 eV"}}}, "warnings": ["Nothing tests how far the two crystals would react in time, or whether this interface could be grown. Other faces, endings or oxygen contents can give very different values."], "caution": "Some of these results are doubtful; see the notes after them.", "substrate": {"formula": "As2Se3", "space_group": "P2_1/c", "lattice_lengths_A": [4.306, 9.982, 12.828], "face": "(010)", "cells_in_the_ending": 1, "outer_planes_before_relaxing": "Se₂, As₂Se at 1.0 Å, As₂Se at 2.2 Å, Se₂ at 3.0 Å", "on_the_relaxed_bare_face": "each element's outermost atom lies at a depth of 0.0 Å for Se and 0.8 Å for As", "hse06_gap_eV": 1.96, "r2scan_rvv10_gap_without_spin_orbit_coupling_eV": 1.47, "spin_orbit_coupling_included": true, "bare_ionisation_energy_eV": 5.66, "bare_electron_affinity_eV": 3.69}, "film": {"formula": "Sr2SnS4", "space_group": "Ama2", "lattice_lengths_A": [9.994, 10.327, 7.275], "face": "(100)", "cells_in_the_ending": 2, "outer_planes_before_relaxing": "Sr, S₂ at 0.5 Å, Sr₂Sn₂S₄ at 2.5 Å", "on_the_relaxed_bare_face": "each element's outermost atom lies at a depth of 0.0 Å for Sr, 0.1 Å for S and 1.9 Å for Sn", "note": "The lattice lengths are the unstrained crystal's, and the bare levels the strained film's.", "hse06_gap_eV": 3.59, "r2scan_rvv10_gap_without_spin_orbit_coupling_eV": 3.03, "spin_orbit_coupling_included": true, "bare_ionisation_energy_eV": 5.73, "bare_electron_affinity_eV": 2.14}, "fit": "4 cells of Sr₂SnS₄(100) on 3 of As₂Se₃(010), with [011] along [201], in 156.6 Å² and 262 atoms; the film is strained by +2.4% and +1.8% in the plane and −1.7% along its normal", "values": {"valence_offset_eV": -0.35, "conduction_offset_eV": 1.27, "work_of_separation_J_per_m2": 0.39, "shortest_distance_across_A": 3.05, "interface_dipole_eV": -0.28, "alignment": "straddling (type I), with the lower conduction edge in As₂Se₃ and the higher valence edge in As₂Se₃"}, "standard_errors": {}, "definitions": {"valence_offset_eV": "The film's valence edge less the substrate's.", "conduction_offset_eV": "The film's conduction edge less the substrate's.", "work_of_separation_J_per_m2": "The energy to part the interface into two relaxed slabs, with the film still strained.", "shortest_distance_across_A": "The shortest distance between an atom of the substrate and one of the film.", "interface_dipole_eV": "How far joining raises the film's levels against the substrate's, from where a common vacuum level puts them."}, "search": ["the learned potential PET-MAD, with D3's dispersion, relaxed 32 placings, and has a work of separation of 0.42 J/m² for this one", "As₂Se₃ ends, before relaxing and in one cell of its face, in Se₂, As₂Se at 1.0 Å, As₂Se at 2.2 Å, Se₂ at 3.0 Å", "Sr₂SnS₄(100) is made neutral by a partly filled outer plane, and ends, before relaxing and in 2 cells of its face, in Sr, S₂ at 0.5 Å, Sr₂Sn₂S₄ at 2.5 Å"], "other_endings": [], "bonding": "shortest distance across 3.05 Å (S–As, the film's atom first); contacts within 1.17 times their covalent radii and 0.7 Å of both atoms' shortest: Sr–Se 3.2 per nm² at 3.18–3.52 Å, Sr–As 1.3 per nm² at 3.36–3.66 Å", "structure": {"cell_A": [[-4.416, 12.122, 0.0], [-12.919, 0.0, 0.0], [0.0, 0.0, 57.6]], "symbols": "Se Se As As Se Se As As Se Se Se Se As As Se Se As As Se Se Se Se As As Se Se As As Se Se Se Se As As Se Se As As Se Se Se Se As As Se Se As As Se Se Se Se As As Se Se As As Se Se Se Se As As Se Se As As Se Se Se Se As As Se Se As As Se Se Se Se As As Se Se As As Se Se Se Se As As Se Se As As Se Se Se Se As As Se Se As As Se Se Se Se As As Se Se As As Se Se Se Se As As Se Se As As Se Se Se Se As As Se Se As As Se Se Se Se As As Se Se As As Se Se Sr S S Sr Sn S S Sr Sn S S S S Sr Sr S S Sr Sn S S Sr Sn S S S S Sr Sr S S Sr Sn S S Sr Sn S S S S Sr Sr S S Sr Sn S S Sr Sn S S S S Sr Sr S S Sr Sn S S Sr Sn S S S S Sr Sr S S Sr Sn S S Sr Sn S S S S Sr Sr S S Sr Sn S S Sr Sn S S S S Sr Sr S S Sr Sn S S Sr Sn S S S S Sr", "substrate_atoms": 150, "positions_from_the_learned_potential_A": [[-6.3, 10.37, 7.03], [-6.23, 4.96, 7.19], [-4.76, 12.05, 7.88], [-4.67, 3.3, 8.02], [-8.28, 7.64, 8.08], [-6.08, 1.57, 9.02], [-6.87, 9.35, 9.11], [-6.87, 6.02, 9.23], [-8.44, 11.0, 9.94], [-8.4, 4.33, 10.12], [-4.49, 7.92, 12.02], [-4.44, 1.18, 12.3], [-6.0, 6.2, 12.86], [-6.0, 2.86, 13.08], [-6.81, 10.65, 13.13], [-4.6, 4.59, 14.09], [-8.21, 8.92, 14.13], [-8.1, 0.13, 14.35], [-6.64, 7.25, 14.92], [-6.59, 1.86, 15.2], [-6.44, 10.26, 17.01], [-6.39, 4.88, 17.29], [-4.93, 11.99, 17.85], [-4.82, 3.2, 18.07], [-8.43, 7.53, 18.12], [-6.22, 1.47, 19.08], [-7.02, 9.26, 19.13], [-7.03, 5.93, 19.34], [-8.59, 10.94, 19.91], [-8.54, 4.2, 20.19], [-4.49, 7.92, 22.0], [-4.44, 1.18, 22.28], [-6.0, 6.2, 22.85], [-6.0, 2.86, 23.06], [-6.81, 10.65, 23.11], [-4.6, 4.59, 24.07], [-8.21, 8.92, 24.12], [-8.1, 0.13, 24.34], [-6.64, 7.25, 24.9], [-6.59, 1.86, 25.18], [-6.19, 10.31, 27.08], [-6.29, 4.98, 27.24], [-4.68, 12.04, 27.95], [-4.69, 3.35, 27.97], [-8.29, 7.67, 28.14], [-6.06, 1.54, 28.92], [-6.8, 9.31, 29.18], [-6.92, 6.02, 29.33], [-8.43, 10.99, 29.89], [-8.43, 4.34, 30.16], [-14.91, 10.37, 7.03], [-1.93, 4.96, 7.19], [-13.37, 12.05, 7.88], [-13.29, 3.3, 8.02], [-3.98, 7.64, 8.08], [-1.77, 1.57, 9.02], [-15.48, 9.35, 9.11], [-2.56, 6.02, 9.23], [-4.14, 11.0, 9.94], [-4.09, 4.33, 10.12], [-13.1, 7.92, 12.02], [-13.05, 1.18, 12.3], [-14.61, 6.2, 12.86], [-1.7, 2.86, 13.08], [-15.42, 10.65, 13.13], [-13.21, 4.59, 14.09], [-3.91, 8.92, 14.13], [-3.79, 0.13, 14.35], [-15.26, 7.25, 14.92], [-2.28, 1.86, 15.2], [-15.05, 10.26, 17.01], [-2.08, 4.88, 17.29], [-13.54, 11.99, 17.85], [-13.43, 3.2, 18.07], [-4.12, 7.53, 18.12], [-1.91, 1.47, 19.08], [-15.64, 9.26, 19.13], [-2.72, 5.93, 19.34], [-4.29, 10.94, 19.91], [-4.23, 4.2, 20.19], [-13.1, 7.92, 22.0], [-13.05, 1.18, 22.28], [-14.61, 6.2, 22.85], [-1.7, 2.86, 23.06], [-15.42, 10.65, 23.11], [-13.21, 4.59, 24.07], [-3.91, 8.92, 24.12], [-3.79, 0.13, 24.34], [-15.26, 7.25, 24.9], [-2.28, 1.86, 25.18], [-14.89, 10.33, 27.22], [-1.88, 4.99, 27.31], [-13.37, 12.01, 28.08], [-13.24, 3.31, 28.08], [-3.98, 7.64, 28.25], [-1.82, 1.57, 28.86], [-15.57, 9.36, 29.36], [-2.63, 5.97, 29.36], [-4.22, 11.06, 30.09], [-4.21, 4.29, 30.14], [-10.61, 10.37, 7.03], [-10.54, 4.96, 7.19], [-9.07, 12.05, 7.88], [-8.98, 3.3, 8.02], [-12.59, 7.64, 8.08], [-10.39, 1.57, 9.02], [-11.17, 9.35, 9.11], [-11.17, 6.02, 9.23], [-12.75, 11.0, 9.94], [-12.7, 4.33, 10.12], [-8.8, 7.92, 12.02], [-8.74, 1.18, 12.3], [-10.3, 6.2, 12.86], [-10.31, 2.86, 13.08], [-11.11, 10.65, 13.13], [-8.91, 4.59, 14.09], [-12.52, 8.92, 14.13], [-12.4, 0.13, 14.35], [-10.95, 7.25, 14.92], [-10.89, 1.86, 15.2], [-10.75, 10.26, 17.01], [-10.69, 4.88, 17.29], [-9.24, 11.99, 17.85], [-9.12, 3.2, 18.07], [-12.74, 7.53, 18.12], [-10.53, 1.47, 19.08], [-11.33, 9.26, 19.13], [-11.34, 5.93, 19.34], [-12.9, 10.94, 19.91], [-12.85, 4.2, 20.19], [-8.8, 7.92, 22.0], [-8.74, 1.18, 22.28], [-10.3, 6.2, 22.85], [-10.31, 2.86, 23.06], [-11.11, 10.65, 23.11], [-8.91, 4.59, 24.07], [-12.52, 8.92, 24.12], [-12.4, 0.13, 24.34], [-10.95, 7.25, 24.9], [-10.89, 1.86, 25.18], [-10.64, 10.34, 27.04], [-10.51, 4.88, 27.22], [-9.05, 12.0, 27.77], [-8.96, 3.22, 28.1], [-12.53, 7.6, 28.41], [-10.36, 1.54, 29.19], [-11.01, 9.33, 29.24], [-10.96, 5.89, 29.34], [-12.63, 10.94, 30.14], [-12.57, 4.25, 30.23], [-7.18, 7.51, 50.57], [-12.05, 4.33, 50.29], [-14.2, 11.11, 50.46], [-15.79, 9.57, 48.39], [-11.09, 5.83, 48.67], [-5.46, 8.27, 48.52], [-8.68, 6.16, 48.54], [-14.09, 3.75, 48.14], [-4.45, 6.06, 48.58], [-12.01, 8.03, 48.85], [-15.04, 6.51, 48.63], [-11.81, 4.93, 46.55], [-13.87, 10.96, 46.59], [-6.99, 7.48, 46.13], [-13.35, 7.52, 46.18], [-3.53, 8.16, 45.59], [-9.99, 8.16, 45.59], [-10.54, 5.85, 43.66], [-15.67, 9.36, 43.66], [-11.04, 3.01, 43.66], [-16.11, 11.72, 43.66], [-4.08, 5.85, 43.66], [-13.46, 3.3, 43.66], [-13.25, 9.07, 43.66], [-13.9, 5.66, 43.66], [-3.53, 8.17, 41.74], [-9.99, 8.17, 41.74], [-6.97, 7.48, 41.21], [-13.43, 7.48, 41.21], [-11.75, 4.87, 40.68], [-13.96, 10.94, 40.68], [-15.95, 9.63, 38.75], [-10.9, 6.02, 38.75], [-5.53, 8.19, 38.75], [-8.53, 6.4, 38.75], [-13.74, 3.56, 38.75], [-4.44, 6.02, 38.75], [-11.99, 8.19, 38.75], [-14.98, 6.4, 38.75], [-11.76, 4.86, 36.84], [-13.98, 10.95, 36.84], [-6.97, 7.59, 36.21], [-13.44, 7.44, 36.27], [-3.56, 8.27, 35.84], [-9.93, 8.15, 35.82], [-10.33, 5.64, 34.21], [-15.64, 9.38, 33.87], [-11.16, 2.96, 33.6], [-15.99, 11.72, 33.78], [-4.2, 5.95, 34.06], [-13.55, 3.12, 33.82], [-13.24, 9.09, 33.83], [-14.06, 5.5, 33.85], [-3.48, 8.04, 32.01], [-10.45, 7.78, 32.07], [-13.47, 7.34, 31.59], [-11.43, 1.45, 50.57], [-7.8, 10.39, 50.29], [-5.54, 5.05, 50.46], [-7.12, 3.51, 48.39], [-6.84, 11.89, 48.67], [-9.71, 2.21, 48.52], [-12.93, 0.1, 48.54], [-9.84, 9.81, 48.14], [-13.12, 12.12, 48.58], [-3.34, 1.97, 48.85], [-6.38, 0.45, 48.63], [-7.56, 10.99, 46.55], [-5.21, 4.9, 46.59], [-11.25, 1.42, 46.13], [-4.68, 1.46, 46.18], [-7.78, 2.1, 45.59], [-1.32, 2.1, 45.59], [-6.29, 11.91, 43.66], [-7.0, 3.3, 43.66], [-6.79, 9.07, 43.66], [-7.45, 5.66, 43.66], [-12.75, 11.91, 43.66], [-9.21, 9.36, 43.66], [-4.58, 3.01, 43.66], [-9.65, 11.72, 43.66], [-7.78, 2.1, 41.74], [-1.32, 2.1, 41.74], [-11.23, 1.41, 41.21], [-4.77, 1.41, 41.21], [-7.5, 10.94, 40.68], [-5.3, 4.87, 40.68], [-7.28, 3.56, 38.75], [-6.64, 12.08, 38.75], [-9.78, 2.13, 38.75], [-12.78, 0.34, 38.75], [-9.49, 9.63, 38.75], [-13.1, 12.08, 38.75], [-3.33, 2.13, 38.75], [-6.32, 0.34, 38.75], [-7.51, 10.89, 36.85], [-5.34, 4.94, 36.84], [-11.19, 1.53, 36.23], [-4.78, 1.34, 36.3], [-7.78, 2.18, 35.92], [-1.22, 2.1, 35.93], [-6.01, 11.67, 34.29], [-6.97, 3.28, 33.93], [-6.93, 9.01, 33.48], [-7.37, 5.63, 33.77], [-12.81, 11.95, 34.09], [-9.31, 9.18, 33.71], [-4.54, 3.11, 33.99], [-9.78, 11.54, 33.87], [-7.58, 1.86, 32.15], [-1.67, 1.68, 32.24], [-4.61, 1.37, 31.76]], "relaxed_positions_A": [[-6.3, 10.37, 7.03], [-6.23, 4.96, 7.19], [-4.76, 12.05, 7.88], [-4.67, 3.3, 8.02], [-8.28, 7.64, 8.08], [-6.08, 1.57, 9.02], [-6.87, 9.35, 9.11], [-6.87, 6.02, 9.23], [-8.44, 11.0, 9.94], [-8.4, 4.33, 10.12], [-4.49, 7.92, 12.02], [-4.44, 1.18, 12.3], [-6.0, 6.2, 12.86], [-6.0, 2.86, 13.08], [-6.81, 10.65, 13.13], [-4.6, 4.59, 14.09], [-8.21, 8.92, 14.13], [-8.1, 0.13, 14.35], [-6.64, 7.25, 14.92], [-6.59, 1.86, 15.2], [-6.44, 10.26, 17.01], [-6.39, 4.88, 17.29], [-4.93, 11.99, 17.85], [-4.82, 3.2, 18.07], [-8.43, 7.53, 18.12], [-6.22, 1.47, 19.08], [-7.02, 9.26, 19.13], [-7.03, 5.93, 19.34], [-8.59, 10.94, 19.91], [-8.54, 4.2, 20.19], [-4.49, 7.92, 22.0], [-4.44, 1.18, 22.28], [-6.0, 6.2, 22.85], [-6.0, 2.86, 23.06], [-6.81, 10.65, 23.11], [-4.6, 4.59, 24.07], [-8.21, 8.92, 24.12], [-8.1, 0.13, 24.34], [-6.64, 7.25, 24.9], [-6.59, 1.86, 25.18], [-6.19, 10.29, 27.09], [-6.31, 4.97, 27.27], [-4.68, 12.03, 27.93], [-4.69, 3.34, 27.96], [-8.27, 7.66, 28.11], [-6.03, 1.52, 28.93], [-6.81, 9.29, 29.19], [-6.94, 6.0, 29.35], [-8.44, 10.98, 29.88], [-8.44, 4.31, 30.18], [-14.91, 10.37, 7.03], [-1.93, 4.96, 7.19], [-13.37, 12.05, 7.88], [-13.29, 3.3, 8.02], [-3.98, 7.64, 8.08], [-1.77, 1.57, 9.02], [-15.48, 9.35, 9.11], [-2.56, 6.02, 9.23], [-4.14, 11.0, 9.94], [-4.09, 4.33, 10.12], [-13.1, 7.92, 12.02], [-13.05, 1.18, 12.3], [-14.61, 6.2, 12.86], [-1.7, 2.86, 13.08], [-15.42, 10.65, 13.13], [-13.21, 4.59, 14.09], [-3.91, 8.92, 14.13], [-3.79, 0.13, 14.35], [-15.26, 7.25, 14.92], [-2.28, 1.86, 15.2], [-15.05, 10.26, 17.01], [-2.08, 4.88, 17.29], [-13.54, 11.99, 17.85], [-13.43, 3.2, 18.07], [-4.12, 7.53, 18.12], [-1.91, 1.47, 19.08], [-15.64, 9.26, 19.13], [-2.72, 5.93, 19.34], [-4.29, 10.94, 19.91], [-4.23, 4.2, 20.19], [-13.1, 7.92, 22.0], [-13.05, 1.18, 22.28], [-14.61, 6.2, 22.85], [-1.7, 2.86, 23.06], [-15.42, 10.65, 23.11], [-13.21, 4.59, 24.07], [-3.91, 8.92, 24.12], [-3.79, 0.13, 24.34], [-15.26, 7.25, 24.9], [-2.28, 1.86, 25.18], [-14.9, 10.32, 27.2], [-1.91, 4.97, 27.3], [-13.39, 11.99, 28.08], [-13.25, 3.3, 28.08], [-3.98, 7.63, 28.21], [-1.8, 1.55, 28.88], [-15.58, 9.35, 29.35], [-2.63, 5.96, 29.34], [-4.21, 11.06, 30.09], [-4.2, 4.27, 30.13], [-10.61, 10.37, 7.03], [-10.54, 4.96, 7.19], [-9.07, 12.05, 7.88], [-8.98, 3.3, 8.02], [-12.59, 7.64, 8.08], [-10.39, 1.57, 9.02], [-11.17, 9.35, 9.11], [-11.17, 6.02, 9.23], [-12.75, 11.0, 9.94], [-12.7, 4.33, 10.12], [-8.8, 7.92, 12.02], [-8.74, 1.18, 12.3], [-10.3, 6.2, 12.86], [-10.31, 2.86, 13.08], [-11.11, 10.65, 13.13], [-8.91, 4.59, 14.09], [-12.52, 8.92, 14.13], [-12.4, 0.13, 14.35], [-10.95, 7.25, 14.92], [-10.89, 1.86, 15.2], [-10.75, 10.26, 17.01], [-10.69, 4.88, 17.29], [-9.24, 11.99, 17.85], [-9.12, 3.2, 18.07], [-12.74, 7.53, 18.12], [-10.53, 1.47, 19.08], [-11.33, 9.26, 19.13], [-11.34, 5.93, 19.34], [-12.9, 10.94, 19.91], [-12.85, 4.2, 20.19], [-8.8, 7.92, 22.0], [-8.74, 1.18, 22.28], [-10.3, 6.2, 22.85], [-10.31, 2.86, 23.06], [-11.11, 10.65, 23.11], [-8.91, 4.59, 24.07], [-12.52, 8.92, 24.12], [-12.4, 0.13, 24.34], [-10.95, 7.25, 24.9], [-10.89, 1.86, 25.18], [-10.65, 10.32, 27.02], [-10.52, 4.86, 27.22], [-9.06, 11.98, 27.76], [-8.97, 3.2, 28.1], [-12.52, 7.57, 28.39], [-10.35, 1.52, 29.22], [-11.01, 9.32, 29.24], [-10.98, 5.85, 29.35], [-12.64, 10.93, 30.14], [-12.6, 4.22, 30.24], [-7.19, 7.51, 50.57], [-12.06, 4.33, 50.3], [-14.21, 11.11, 50.46], [-15.8, 9.57, 48.4], [-11.1, 5.83, 48.68], [-5.47, 8.27, 48.53], [-8.69, 6.16, 48.54], [-14.1, 3.75, 48.15], [-4.46, 6.05, 48.58], [-12.02, 8.03, 48.85], [-15.05, 6.51, 48.63], [-11.82, 4.93, 46.56], [-13.88, 10.96, 46.6], [-7.0, 7.48, 46.13], [-13.36, 7.52, 46.19], [-3.54, 8.16, 45.59], [-10.0, 8.16, 45.59], [-10.55, 5.85, 43.66], [-15.68, 9.36, 43.67], [-11.05, 3.01, 43.67], [-16.12, 11.72, 43.67], [-4.09, 5.85, 43.66], [-13.47, 3.3, 43.67], [-13.26, 9.07, 43.67], [-13.92, 5.66, 43.67], [-3.54, 8.17, 41.75], [-10.0, 8.17, 41.75], [-6.98, 7.48, 41.21], [-13.44, 7.48, 41.21], [-11.76, 4.87, 40.68], [-13.97, 10.94, 40.68], [-15.96, 9.63, 38.76], [-10.91, 6.02, 38.76], [-5.54, 8.19, 38.76], [-8.54, 6.4, 38.76], [-13.75, 3.56, 38.76], [-4.45, 6.02, 38.76], [-12.0, 8.19, 38.76], [-14.99, 6.4, 38.76], [-11.76, 4.86, 36.83], [-13.99, 10.95, 36.84], [-6.98, 7.58, 36.22], [-13.44, 7.44, 36.27], [-3.57, 8.26, 35.83], [-9.94, 8.14, 35.8], [-10.35, 5.65, 34.19], [-15.64, 9.38, 33.87], [-11.17, 2.95, 33.58], [-16.0, 11.72, 33.77], [-4.2, 5.95, 34.04], [-13.55, 3.11, 33.82], [-13.24, 9.1, 33.83], [-14.05, 5.5, 33.83], [-3.47, 8.05, 31.99], [-10.45, 7.81, 32.03], [-13.46, 7.34, 31.59], [-11.44, 1.45, 50.57], [-7.81, 10.39, 50.3], [-5.55, 5.05, 50.46], [-7.13, 3.51, 48.4], [-6.85, 11.89, 48.68], [-9.72, 2.21, 48.53], [-12.94, 0.1, 48.54], [-9.85, 9.81, 48.15], [-13.13, 12.12, 48.58], [-3.36, 1.97, 48.85], [-6.39, 0.45, 48.63], [-7.57, 10.99, 46.56], [-5.22, 4.9, 46.6], [-11.26, 1.42, 46.13], [-4.69, 1.46, 46.19], [-7.79, 2.1, 45.59], [-1.34, 2.1, 45.59], [-6.3, 11.91, 43.66], [-7.01, 3.3, 43.67], [-6.8, 9.07, 43.67], [-7.46, 5.66, 43.67], [-12.76, 11.91, 43.66], [-9.22, 9.36, 43.67], [-4.59, 3.01, 43.67], [-9.66, 11.72, 43.67], [-7.79, 2.1, 41.75], [-1.33, 2.1, 41.75], [-11.24, 1.41, 41.21], [-4.78, 1.41, 41.21], [-7.51, 10.94, 40.68], [-5.31, 4.87, 40.68], [-7.29, 3.56, 38.76], [-6.66, 12.08, 38.76], [-9.8, 2.13, 38.76], [-12.79, 0.34, 38.76], [-9.5, 9.63, 38.76], [-13.11, 12.08, 38.76], [-3.34, 2.13, 38.76], [-6.33, 0.34, 38.76], [-7.52, 10.89, 36.85], [-5.34, 4.94, 36.83], [-11.19, 1.53, 36.24], [-4.78, 1.35, 36.3], [-7.79, 2.18, 35.92], [-1.23, 2.1, 35.93], [-6.03, 11.67, 34.3], [-6.97, 3.28, 33.94], [-6.94, 9.01, 33.46], [-7.38, 5.63, 33.75], [-12.82, 11.97, 34.09], [-9.31, 9.18, 33.71], [-4.54, 3.11, 33.98], [-9.79, 11.53, 33.87], [-7.56, 1.85, 32.14], [-1.68, 1.67, 32.24], [-4.62, 1.35, 31.77]], "largest_force_eV_per_A": 0.034}, "notes_on_the_results": {"warnings": ["Sr₂SnS₄'s bare levels, and so the dipole, are those of its partly filled plane, and may be far from a real surface's. So may the line-up, where the crystals hardly bond."]}, "run_times": ["structure search with the learned potential PET-MAD and D3 (262 atoms): 541 s on 16 vCPUs (AMD EPYC).", "r²SCAN+rVV10 potentials and edges of a bulk crystal in our DFT code, 2 runs (14 to 20 atoms): 7 to 10 s each on 16 vCPUs (AMD EPYC).", "HSE06 band edges of a bulk crystal in our DFT code, 2 runs (14 to 20 atoms): 14 to 35 s each on 16 vCPUs (AMD EPYC).", "r²SCAN+rVV10 relaxation of a slab in our DFT code, 3 runs (112 to 262 atoms): 262 to 1,977 s each on 16 vCPUs (Intel Xeon).", "r²SCAN+rVV10 single point of a slab in our DFT code, 3 runs (112 to 262 atoms): 112 to 941 s each on 16 vCPUs (Intel Xeon)."]}